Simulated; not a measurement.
{"material": "P-3m1 CaMg₂As₂(10-11) on I4₁/amd Mg₂NF(001)", "family": "junctions of semiconductors and insulators", "design": {"substrate": "Mg2NF", "film": "CaMg2As2", "fit": 1}, "method": "One abrupt interface between two stoichiometric slabs in vacuum, at 0 K, with the film strained to the substrate. Indices are on the axes of each space group's standard setting. Each crystal was relaxed beforehand in r²SCAN+rVV10 in VASP. The learned potential PET-MAD ranked its faces and endings, and with D3 chose the arrangement, and but for magnetic metals and some other magnets set the film's thinning and inner displacements and each slab's far face, which DFT holds as they are. r²SCAN+rVV10 in our DFT code (PAW, 480 eV, dipole correction) relaxed up to 6 Å on each side of the interface, and the same atoms of each slab alone, for up to three pairs of endings. The values are those of the pair with the highest work of separation less the cost of its two cuts, which is the potential's less what the bare slabs gain in DFT. Band edges are those of the unstrained bulk crystals in HSE06, plus any spin–orbit shift from r²SCAN in VASP, lined up by the atoms' potentials in each slab's middle, and followed to the interface along any field there.", "check_against_measurements": {"summary": "The valence offsets were compared with published measurements on 103 pairs, whatever face was measured, and the conduction offsets on 40, many of them derived from measured gaps. They were 0.91 and 0.93 eV off (root mean square). Half of the valence offsets were within 0.38 eV, but 19 missed by over 1 eV, and the worst by 3.9 eV. Sorted afterwards, those with a face that is said to be made neutral by a partly filled plane, or with a warning of a field, did no better than predicting no change, and those with a gap of over 6 eV were about 1.2 eV off. The work and the dipole are unchecked. About a fifth of the library was added after this comparison: most of its magnets, ordered alloys and semimetals, every crystal of over 24 atoms, and those with Pr, Nd or a noble gas.", "properties": {"valence offset": {"bar": "missed, with a mean error in a change of 0.92 eV, against a bar of 0.35 and 1.76 for predicting no change", "least_change_taken_as_resolved": "0.95 eV"}, "conduction offset": {"bar": "missed, with a mean error in a change of 0.70 eV, against a bar of 0.35 and 1.42 for predicting no change", "least_change_taken_as_resolved": "0.95 eV"}}}, "known_limit": "Our DFT code often warns that a k-mesh, which is shifted off Γ, lacks the crystal's symmetry. For 107 bulk crystals with that warning, the HSE06 gaps were within 0.1 eV of VASP's. Its effect on the slabs is untested.", "warnings": ["Nothing tests how far the two crystals would react in time, or whether this interface could be grown. Other faces, endings or oxygen contents can give very different values."], "substrate": {"formula": "Mg2NF", "space_group": "I4_1/amd", "lattice_lengths_A": [4.156, 4.156, 9.986], "face": "(001)", "cells_in_the_ending": 1, "outer_planes_before_relaxing": "Mg, NF at 0.4 Å, Mg at 0.7 Å, Mg at 2.5 Å", "on_the_relaxed_bare_face": "each element's outermost atom lies at a depth of 0.0 Å for Mg, 0.1 Å for F and 0.3 Å for N", "hse06_gap_eV": 3.67, "r2scan_rvv10_gap_without_spin_orbit_coupling_eV": 2.93, "spin_orbit_coupling_included": false, "bare_ionisation_energy_eV": 4.92, "bare_electron_affinity_eV": 1.25}, "film": {"formula": "CaMg2As2", "space_group": "P-3m1", "lattice_lengths_A": [4.335, 4.335, 7.099], "face": "(10-11)", "cells_in_the_ending": 1, "outer_planes_before_relaxing": "Mg, CaAs at 0.9 Å, As at 1.3 Å, Mg at 2.0 Å", "on_the_relaxed_bare_face": "each element's outermost atom lies at a depth of 0.0 Å for Mg, 0.5 Å for As and 0.9 Å for Ca", "note": "The lattice lengths are the unstrained crystal's, and the bare levels the strained film's.", "hse06_gap_eV": 1.84, "r2scan_rvv10_gap_without_spin_orbit_coupling_eV": 1.64, "spin_orbit_coupling_included": true, "bare_ionisation_energy_eV": 4.01, "bare_electron_affinity_eV": 2.16}, "fit": "2 cells of CaMg₂As₂(10-11) on 4 of Mg₂NF(001), with [1-210] along [100], in 69.1 Å² and 188 atoms; the film is strained by +3.5% and −4.1% in the plane and +0.7% along its normal", "values": {"valence_offset_eV": 1.3, "conduction_offset_eV": -0.53, "work_of_separation_J_per_m2": 1.15, "shortest_distance_across_A": 2.12, "interface_dipole_eV": 0.38, "alignment": "straddling (type I), with the lower conduction edge in CaMg₂As₂ and the higher valence edge in CaMg₂As₂"}, "standard_errors": {}, "definitions": {"valence_offset_eV": "The film's valence edge less the substrate's.", "conduction_offset_eV": "The film's conduction edge less the substrate's.", "work_of_separation_J_per_m2": "The energy to part the interface into two relaxed slabs, with the film still strained.", "shortest_distance_across_A": "The shortest distance between an atom of the substrate and one of the film.", "interface_dipole_eV": "How far joining raises the film's levels against the substrate's, from where a common vacuum level puts them."}, "search": ["the learned potential PET-MAD, with D3's dispersion, relaxed 32 placings, and has a work of separation of 1.23 J/m² for this one", "Mg₂NF ends, before relaxing and in one cell of its face, in Mg, NF at 0.4 Å, Mg at 0.7 Å, Mg at 2.5 Å", "CaMg₂As₂ ends, before relaxing and in one cell of its face, in Mg, CaAs at 0.9 Å, As at 1.3 Å, Mg at 2.0 Å"], "other_endings": [], "bonding": "shortest distance across 2.12 Å (Mg–N, the film's atom first); contacts within 1.17 times their covalent radii and 0.7 Å of both atoms' shortest: Mg–N 2.9 per nm² at 2.12 Å, Mg–Mg 2.9 per nm² at 2.79 Å, As–Mg 5.8 per nm² at 2.82–2.93 Å, Ca–Mg 8.7 per nm² at 3.44–3.55 Å", "structure": {"cell_A": [[4.156, 0.0, 0.0], [0.0, 16.625, 0.0], [0.0, 0.0, 51.2]], "symbols": "Mg N F Mg Mg N F Mg Mg N F Mg Mg N F Mg Mg N F Mg Mg N F Mg Mg N F Mg Mg N F Mg Mg N F Mg Mg N F Mg Mg N F Mg Mg N F Mg Mg N F Mg Mg N F Mg Mg N F Mg Mg N F Mg Mg N F Mg Mg N F Mg Mg N F Mg Mg N F Mg Mg N F Mg Mg N F Mg Mg N F Mg Mg N F Mg Mg N F Mg Mg N F Mg Mg N F Mg Mg N F Mg Mg N F Mg Mg N F Mg Mg N F Mg Mg N F Mg Mg As Ca As Mg Mg As Ca As Mg Mg As Ca As Mg Mg As Ca As Mg Mg As Ca As Mg Mg As Ca As Mg Mg As Ca As Mg Mg As Ca As Mg Mg As Ca As Mg Mg As Ca As Mg Mg As Ca As Mg Mg As Ca As Mg", "substrate_atoms": 128, "positions_from_the_learned_potential_A": [[2.07, 2.08, 6.51], [2.07, 4.16, 6.84], [4.15, 2.08, 6.57], [4.15, 16.62, 7.1], [2.08, 4.16, 8.94], [4.15, 4.16, 9.31], [2.08, 2.08, 9.37], [4.15, 2.08, 9.7], [4.16, 4.16, 11.44], [4.16, 2.08, 11.81], [2.08, 4.16, 11.81], [2.08, 2.08, 12.18], [4.16, 2.08, 13.94], [2.08, 2.08, 14.31], [4.16, 4.16, 14.31], [2.08, 0.0, 14.68], [2.08, 2.08, 16.44], [2.08, 4.16, 16.8], [4.16, 2.08, 16.8], [0.0, 0.0, 17.17], [2.08, 4.16, 18.93], [4.16, 4.16, 19.3], [2.08, 2.08, 19.3], [0.0, 2.08, 19.67], [4.13, 4.15, 21.4], [0.02, 2.1, 21.78], [2.06, 4.16, 21.74], [2.1, 2.12, 22.14], [0.01, 2.11, 23.9], [2.12, 2.08, 24.33], [0.05, 16.62, 23.79], [2.01, 0.04, 24.41], [2.07, 6.23, 6.51], [2.07, 8.31, 6.84], [4.15, 6.23, 6.57], [4.15, 4.15, 7.1], [2.08, 8.31, 8.94], [4.15, 8.31, 9.31], [2.08, 6.23, 9.37], [4.15, 6.23, 9.7], [4.16, 8.31, 11.44], [4.16, 6.23, 11.81], [2.08, 8.31, 11.81], [2.08, 6.23, 12.18], [4.16, 6.23, 13.94], [2.08, 6.23, 14.31], [4.16, 8.31, 14.31], [2.08, 4.16, 14.68], [2.08, 6.23, 16.44], [2.08, 8.31, 16.8], [4.16, 6.23, 16.8], [0.0, 4.16, 17.17], [2.08, 8.31, 18.93], [4.16, 8.31, 19.3], [2.08, 6.23, 19.3], [0.0, 6.23, 19.67], [4.13, 8.32, 21.48], [4.1, 6.21, 21.77], [2.05, 8.31, 21.89], [2.01, 6.19, 22.11], [4.05, 6.19, 23.86], [1.94, 6.23, 24.31], [4.08, 4.16, 24.19], [1.99, 4.11, 24.78], [2.07, 10.39, 6.51], [2.07, 12.47, 6.84], [4.15, 10.39, 6.57], [4.15, 8.31, 7.1], [2.08, 12.47, 8.94], [4.15, 12.47, 9.31], [2.08, 10.39, 9.37], [4.15, 10.39, 9.7], [4.16, 12.47, 11.44], [4.16, 10.39, 11.81], [2.08, 12.47, 11.81], [2.08, 10.39, 12.18], [4.16, 10.39, 13.94], [2.08, 10.39, 14.31], [4.16, 12.47, 14.31], [2.08, 8.31, 14.68], [2.08, 10.39, 16.44], [2.08, 12.47, 16.8], [4.16, 10.39, 16.8], [0.0, 8.31, 17.17], [2.08, 12.47, 18.93], [4.16, 12.47, 19.3], [2.08, 10.39, 19.3], [0.0, 10.39, 19.67], [0.02, 12.46, 21.4], [4.14, 10.42, 21.78], [2.1, 12.47, 21.73], [2.06, 10.43, 22.14], [4.15, 10.42, 23.9], [2.04, 10.39, 24.33], [4.11, 8.31, 23.79], [2.15, 8.35, 24.42], [2.07, 14.55, 6.51], [2.07, 0.0, 6.84], [4.15, 14.55, 6.57], [4.15, 12.47, 7.1], [2.08, 16.62, 8.94], [4.15, 16.62, 9.31], [2.08, 14.54, 9.37], [4.15, 14.55, 9.7], [4.16, 16.62, 11.44], [4.16, 14.55, 11.81], [2.08, 16.62, 11.81], [2.08, 14.55, 12.18], [4.16, 14.55, 13.94], [2.08, 14.55, 14.31], [4.16, 16.62, 14.31], [2.08, 12.47, 14.68], [2.08, 14.55, 16.44], [2.08, 16.62, 16.8], [4.16, 14.55, 16.8], [0.0, 12.47, 17.17], [2.08, 16.62, 18.93], [4.16, 16.62, 19.3], [2.08, 14.55, 19.3], [0.0, 14.55, 19.67], [0.03, 0.0, 21.48], [0.06, 14.52, 21.77], [2.11, 16.62, 21.9], [2.15, 14.5, 22.12], [0.11, 14.5, 23.86], [2.22, 14.54, 24.31], [0.08, 12.47, 24.19], [2.17, 12.42, 24.78], [1.04, 14.59, 44.69], [3.12, 13.19, 44.21], [1.04, 10.91, 43.84], [1.04, 0.42, 43.71], [3.12, 15.75, 42.83], [3.11, 12.81, 41.61], [1.04, 11.41, 40.85], [1.04, 0.84, 40.57], [3.11, 15.24, 40.27], [1.04, 13.86, 39.56], [1.04, 10.94, 38.25], [1.04, 1.25, 37.49], [3.11, 15.65, 37.23], [1.04, 13.42, 36.97], [3.11, 12.04, 36.21], [1.04, 0.81, 34.91], [3.11, 16.06, 34.15], [1.04, 13.83, 33.89], [3.11, 11.6, 33.63], [1.04, 10.23, 32.87], [3.11, 15.62, 31.57], [1.02, 14.24, 30.85], [3.08, 11.99, 30.55], [3.07, 1.46, 30.29], [0.98, 0.08, 29.55], [0.85, 13.76, 28.31], [2.98, 12.43, 27.46], [2.89, 1.83, 27.15], [0.74, 16.26, 27.0], [2.75, 14.8, 26.35], [3.12, 6.28, 44.69], [1.04, 4.87, 44.21], [3.12, 2.6, 43.84], [3.12, 8.73, 43.71], [1.04, 7.44, 42.83], [1.04, 4.5, 41.61], [3.11, 3.1, 40.85], [3.11, 9.15, 40.57], [1.04, 6.93, 40.27], [3.11, 5.55, 39.56], [3.11, 2.63, 38.25], [3.11, 9.57, 37.49], [1.04, 7.33, 37.23], [3.11, 5.11, 36.97], [1.04, 3.73, 36.21], [3.11, 9.13, 34.91], [1.04, 7.75, 34.15], [3.11, 5.52, 33.89], [1.04, 3.29, 33.63], [3.11, 1.91, 32.87], [1.04, 7.31, 31.57], [3.13, 5.92, 30.85], [1.07, 3.68, 30.55], [1.07, 9.77, 30.29], [3.17, 8.39, 29.55], [3.3, 5.44, 28.31], [1.17, 4.11, 27.45], [1.26, 10.15, 27.16], [3.41, 7.94, 27.0], [1.4, 6.49, 26.35]], "relaxed_positions_A": [[2.07, 2.08, 6.51], [2.07, 4.16, 6.84], [4.15, 2.08, 6.57], [4.15, 16.62, 7.1], [2.08, 4.16, 8.94], [4.15, 4.16, 9.31], [2.08, 2.08, 9.37], [4.15, 2.08, 9.7], [4.16, 4.16, 11.44], [4.16, 2.08, 11.81], [2.08, 4.16, 11.81], [2.08, 2.08, 12.18], [4.16, 2.08, 13.94], [2.08, 2.08, 14.31], [4.16, 4.16, 14.31], [2.08, 0.0, 14.68], [2.08, 2.08, 16.44], [2.08, 4.16, 16.8], [4.16, 2.08, 16.8], [0.0, 0.0, 17.17], [2.08, 4.16, 18.93], [4.16, 4.16, 19.3], [2.08, 2.08, 19.3], [0.0, 2.08, 19.67], [4.14, 4.15, 21.41], [0.02, 2.1, 21.78], [2.06, 4.16, 21.76], [2.1, 2.12, 22.15], [0.01, 2.11, 23.91], [2.12, 2.08, 24.33], [0.04, 16.62, 23.81], [2.01, 0.04, 24.42], [2.07, 6.23, 6.51], [2.07, 8.31, 6.84], [4.15, 6.23, 6.57], [4.15, 4.15, 7.1], [2.08, 8.31, 8.94], [4.15, 8.31, 9.31], [2.08, 6.23, 9.37], [4.15, 6.23, 9.7], [4.16, 8.31, 11.44], [4.16, 6.23, 11.81], [2.08, 8.31, 11.81], [2.08, 6.23, 12.18], [4.16, 6.23, 13.94], [2.08, 6.23, 14.31], [4.16, 8.31, 14.31], [2.08, 4.16, 14.68], [2.08, 6.23, 16.44], [2.08, 8.31, 16.8], [4.16, 6.23, 16.8], [0.0, 4.16, 17.17], [2.08, 8.31, 18.93], [4.16, 8.31, 19.3], [2.08, 6.23, 19.3], [0.0, 6.23, 19.67], [4.13, 8.32, 21.5], [4.1, 6.21, 21.77], [2.05, 8.3, 21.93], [2.01, 6.19, 22.13], [4.05, 6.19, 23.87], [1.95, 6.22, 24.33], [4.08, 4.16, 24.17], [1.99, 4.11, 24.78], [2.07, 10.39, 6.51], [2.07, 12.47, 6.84], [4.15, 10.39, 6.57], [4.15, 8.31, 7.1], [2.08, 12.47, 8.94], [4.15, 12.47, 9.31], [2.08, 10.39, 9.37], [4.15, 10.39, 9.7], [4.16, 12.47, 11.44], [4.16, 10.39, 11.81], [2.08, 12.47, 11.81], [2.08, 10.39, 12.18], [4.16, 10.39, 13.94], [2.08, 10.39, 14.31], [4.16, 12.47, 14.31], [2.08, 8.31, 14.68], [2.08, 10.39, 16.44], [2.08, 12.47, 16.8], [4.16, 10.39, 16.8], [0.0, 8.31, 17.17], [2.08, 12.47, 18.93], [4.16, 12.47, 19.3], [2.08, 10.39, 19.3], [0.0, 10.39, 19.67], [0.02, 12.46, 21.41], [4.14, 10.41, 21.78], [2.1, 12.47, 21.75], [2.06, 10.43, 22.14], [4.15, 10.42, 23.91], [2.04, 10.39, 24.33], [4.11, 8.31, 23.81], [2.16, 8.35, 24.43], [2.07, 14.55, 6.51], [2.07, 0.0, 6.84], [4.15, 14.55, 6.57], [4.15, 12.47, 7.1], [2.08, 16.62, 8.94], [4.15, 16.62, 9.31], [2.08, 14.54, 9.37], [4.15, 14.55, 9.7], [4.16, 16.62, 11.44], [4.16, 14.55, 11.81], [2.08, 16.62, 11.81], [2.08, 14.55, 12.18], [4.16, 14.55, 13.94], [2.08, 14.55, 14.31], [4.16, 16.62, 14.31], [2.08, 12.47, 14.68], [2.08, 14.55, 16.44], [2.08, 16.62, 16.8], [4.16, 14.55, 16.8], [0.0, 12.47, 17.17], [2.08, 16.62, 18.93], [4.16, 16.62, 19.3], [2.08, 14.55, 19.3], [0.0, 14.55, 19.67], [0.03, 0.0, 21.5], [0.06, 14.52, 21.77], [2.11, 16.62, 21.94], [2.15, 14.5, 22.13], [0.11, 14.5, 23.87], [2.21, 14.53, 24.33], [0.07, 12.47, 24.17], [2.17, 12.42, 24.78], [1.04, 14.59, 44.75], [3.12, 13.19, 44.27], [1.04, 10.92, 43.89], [1.04, 0.43, 43.77], [3.11, 15.76, 42.89], [3.11, 12.82, 41.66], [1.03, 11.41, 40.9], [1.04, 0.84, 40.63], [3.11, 15.24, 40.32], [1.03, 13.86, 39.61], [1.04, 10.95, 38.31], [1.04, 1.26, 37.55], [3.11, 15.65, 37.29], [1.03, 13.42, 37.03], [3.11, 12.05, 36.27], [1.04, 0.82, 34.96], [3.11, 16.06, 34.21], [1.03, 13.83, 33.94], [3.11, 11.61, 33.68], [1.03, 10.23, 32.93], [3.11, 15.63, 31.62], [1.02, 14.24, 30.88], [3.09, 12.0, 30.6], [3.08, 1.46, 30.33], [0.99, 0.08, 29.59], [0.87, 13.76, 28.33], [3.0, 12.42, 27.47], [2.9, 1.84, 27.21], [0.74, 16.26, 27.03], [2.75, 14.79, 26.36], [3.12, 6.28, 44.75], [1.04, 4.88, 44.27], [3.12, 2.6, 43.89], [3.11, 8.74, 43.77], [1.04, 7.45, 42.89], [1.04, 4.51, 41.66], [3.11, 3.1, 40.9], [3.11, 9.15, 40.63], [1.03, 6.93, 40.32], [3.11, 5.55, 39.61], [3.11, 2.63, 38.31], [3.11, 9.57, 37.55], [1.03, 7.34, 37.29], [3.11, 5.11, 37.03], [1.03, 3.73, 36.27], [3.11, 9.13, 34.96], [1.04, 7.75, 34.21], [3.11, 5.52, 33.94], [1.03, 3.29, 33.68], [3.11, 1.92, 32.93], [1.04, 7.31, 31.62], [3.13, 5.93, 30.88], [1.06, 3.68, 30.6], [1.07, 9.77, 30.33], [3.16, 8.39, 29.6], [3.28, 5.45, 28.33], [1.15, 4.11, 27.47], [1.25, 10.16, 27.22], [3.41, 7.95, 27.04], [1.4, 6.48, 26.36]], "largest_force_eV_per_A": 0.027}, "run_times": ["structure search with the learned potential PET-MAD and D3 (188 atoms): 466 s on 16 vCPUs (AMD EPYC).", "r²SCAN+rVV10 potentials and edges of a bulk crystal in our DFT code, 2 runs (5 to 8 atoms): 4 to 8 s each on 16 vCPUs (AMD EPYC).", "HSE06 band edges of a bulk crystal in our DFT code, 2 runs (5 to 8 atoms): 4 to 8 s each on 16 vCPUs (AMD EPYC).", "r²SCAN+rVV10 relaxation of a slab in our DFT code, 3 runs (60 to 188 atoms): 70 to 315 s each on 16 vCPUs (AMD EPYC).", "r²SCAN+rVV10 single point of a slab in our DFT code, 3 runs (60 to 188 atoms): 54 to 275 s each on 16 vCPUs (AMD EPYC, Intel Xeon)."]}